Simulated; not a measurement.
{"property": "local vibrational modes of a defect", "host": "4H-SiC", "formula": "SiC", "defect": "an interstitial C paired with an interstitial O", "symbol": "C_i–O_i", "charge": "0", "space_group_of_the_host": "P6_3mc", "series": ["Local modes of an interstitial C paired with another defect, in 4H-SiC", "Local modes of C_i–O_i in 4H-SiC, by charge", "Local modes of C_i–O_i(0) across hosts"], "method": "Every value is calculated by DFT, and not measured, in the plane-wave PAW program VASP 6.6.1, and is in the meta-GGA r²SCAN unless it's under another method's name. The cell has 96 sites, on the lattice of r²SCAN in our DFT code, with one mean-value k-point, a cutoff of 500 eV and the PAW files C_GW_new, O_GW_new and Si. Each run began with a rough one in PBEsol. The form and spin that it starts from were the lowest at this charge in HSE06, in a search of many sites, shapes and spins in our DFT code, on an earlier build, in which this charge is stable for some Fermi levels. That leaves out states whose carrier spreads into the host's bands. Such a search misses a lower form in about 4% of cases. r²SCAN relaxed that start, and moved each light atom (C#1 and O#2) by ±0.02 Å along three axes. The other force constants began as the perfect supercell's in r²SCAN, with guessed springs for new bonds. Those that a local mode needs were then calculated, by further moves along it, until at least 95% of it lay along calculated moves. That analysis is by our own code. To compare methods, the screened hybrid HSE06 and the GGAs PBEsol and RPBE were each set to relax the defect in that cell, and to move it there along the highest of those modes, up to three (only the highest of a degenerate set), allowing for a small change in their shape. All keep that one lattice. Each method's own would change its values. There is no dispersion term, spin–orbit coupling, temperature or zero-point expansion of the lattice.", "lab_check": "For modes of heavier atoms, r²SCAN passed a check against 45 measured lines in semiconductors, with none in an oxide. It found no mode for one. Its harmonic values of the rest were 2.0% off on average and 9% at worst, and its changes between defects in one host were 8% off, with the right sign in 269 of the 270 that were over 3%. HSE06 was about 2% off, and PBEsol and RPBE 3 to 4% too low. Over both H and heavier atoms, 45 isotope shifts were 4.6% off. Most of the measured lines were read in abstracts, reviews and tables, and no mode in a gap of the host's bands was among them.", "known_error": "In 95 defects in oxides, nitrides and other crystals with wide gaps, a cell of about twice this size changed local modes by 0.5% on average and 2.6% at most, but for one that relaxed otherwise. A 2×2×2 k-mesh changed those of about 120 defects by 0.2% on average and 3% at most. Harder PAW files at 950 eV changed 115 defects' modes by 0.5% on average and 7% at most. Moving every atom changed three defects' by at most 0.2%. A mode near a band's edge can count as local in one cell and not in another, and one can be missed if it's weakly localised, above all in a gap, or if it lies mostly on a displaced neighbour. Under 1,000 cm⁻¹ HSE06's values, which come from its forces, are now and then rough. ", "definitions": "A local mode here lies outside the perfect crystal's phonon bands (over 1% above their top, or in a gap and 2.5% clear of them), and has at least 30% of its kinetic energy on the light atoms and their neighbours. The defect's other atoms may have modes of their own, which are given apart, and only where they were calculated and lie over 2% above the bands. The point group is that of the atoms within about 3 Å of the defect, to 0.05 Å. Modes that it makes degenerate are given as one, at their mean, since the cell's shape and its k-points can split them, and can lower the point group too. Wavenumbers are harmonic unless they're called anharmonic, and are for each element's commonest isotope. Whether a mode shows in infrared absorption or Raman scattering isn't calculated. A light atom's force constants and own wavenumbers are with every other atom held, along its three principal axes, and aren't lines of a spectrum. Its quartiles are those of the wavenumbers among which its kinetic energy along that axis is shared once all atoms move. Inside the host's bands these are rough, since they rest mostly on the perfect crystal's force constants, and are no sharp lines. A small v is a vacancy.", "structure_in_r²SCAN": {"shape": "One C lies between the sites, with 2 C at 1.52 to 1.53 Å and 2 Si at 1.72 to 1.98 Å. One O lies 0.85 Å from a 4-fold site of C, with 1 C at 1.48 Å and 2 Si at 1.66 to 1.74 Å. Those two atoms are 2.24 Å apart. Of the host's other atoms, these have drawn apart: Si–C from 1.90 to 2.89 Å and Si–C from 1.89 to 2.67 Å.", "point_group": "C1", "atoms_Å": {"C#1": "0.000 0.000 0.000", "O#2": "0.398 0.500 -2.143", "C#3": "0.408 1.203 -0.845", "C#4": "0.491 -0.637 1.296", "Si#5": "0.396 0.976 -3.728", "Si#6": "0.309 -1.037 -1.337", "Si#7": "-1.137 0.198 1.612", "C#8": "-1.178 0.160 3.554", "C#9": "-1.195 2.043 1.142"}, "largest_force_left_eV/Å": 0.009}, "electrons_in_r²SCAN": {"net_spin_μB": 0, "least_gap_within_one_spin_at_the_k_point_eV": 1.61, "energies_of_other_net_spins_above_it_unrelaxed_eV": {"2 μB": 1.7}}, "top_of_the_host's_phonon_bands_in_r²SCAN": "956 cm⁻¹, from the force constants of a perfect cell of 160 sites. Those lack the long-range field of the longest longitudinal optical waves, which may lie higher, or in a gap. Without that field a gap among the optical bands can also close, and a mode in it then isn't listed.", "local_modes": [{"r²SCAN_wavenumber_cm⁻¹": 1254, "degeneracy": 1, "lies": "31% above the host's phonon bands", "shares_of_its_kinetic_energy": {"C#1": 0.69, "C#4": 0.19, "Si#6": 0.05, "O#2": 0.04}, "moves_for_a_longest_of_1": {"C#1": "0.02 -0.04 -1.00", "O#2": "-0.02 -0.07 0.19", "C#3": "-0.04 -0.11 0.11", "C#4": "0.30 -0.16 0.40", "Si#6": "-0.04 0.13 0.12", "Si#7": "-0.05 0.02 0.03", "C#9": "-0.02 0.04 0.02"}, "changes_of_bonds_with_those_moves": {"C#1–C#4": 1.33, "C#1–C#3": -0.69, "C#1–Si#6": -0.98, "C#1–Si#7": 0.88, "O#2–Si#5": 0.24, "O#2–Si#6": -0.21}, "direction_of_C#1's_move": "3° from the c axis", "isotopes_in_r²SCAN": [{"change": "¹³C in place of ¹²C at C#1", "wavenumber_cm⁻¹": 1221, "shift_cm⁻¹": -33.3}, {"change": "¹⁸O in place of ¹⁶O at O#2", "wavenumber_cm⁻¹": 1252, "shift_cm⁻¹": -2.2}, {"change": "¹³C in place of ¹²C at C#4", "wavenumber_cm⁻¹": 1245, "shift_cm⁻¹": -8.8}], "by_method_cm⁻¹": {"r²SCAN": 1254, "HSE06": 1274, "PBEsol": 1244, "RPBE": 1235}, "methods'_range_as_%_of_their_mean": 3.1}, {"r²SCAN_wavenumber_cm⁻¹": 1078, "degeneracy": 1, "lies": "13% above the host's phonon bands", "shares_of_its_kinetic_energy": {"C#3": 0.44, "C#1": 0.25, "O#2": 0.2, "Si#6": 0.03}, "moves_for_a_longest_of_1": {"C#1": "-0.10 -0.73 -0.12", "O#2": "-0.01 -0.15 -0.57", "C#3": "0.47 0.85 0.24", "C#4": "0.12 0.09 -0.03", "Si#5": "0.00 -0.04 0.10", "Si#6": "-0.06 0.04 0.15", "C#9": "-0.04 0.07 0.04"}, "changes_of_bonds_with_those_moves": {"C#1–C#4": -0.2, "C#1–C#3": 1.2, "C#1–Si#6": -0.67, "C#1–Si#7": 0.12, "O#2–C#3": 1.2, "O#2–Si#5": -0.61, "O#2–Si#6": 0.17}, "direction_of_C#1's_move": "81° from the c axis", "isotopes_in_r²SCAN": [{"change": "¹³C in place of ¹²C at C#1", "wavenumber_cm⁻¹": 1069, "shift_cm⁻¹": -9.0}, {"change": "¹⁸O in place of ¹⁶O at O#2", "wavenumber_cm⁻¹": 1069, "shift_cm⁻¹": -8.8}, {"change": "¹³C in place of ¹²C at C#3", "wavenumber_cm⁻¹": 1062, "shift_cm⁻¹": -16.2}], "by_method_cm⁻¹": {"r²SCAN": 1078, "HSE06": 1112, "PBEsol": 1064, "RPBE": 1060}, "methods'_range_as_%_of_their_mean": 4.8}, {"r²SCAN_wavenumber_cm⁻¹": 1020, "degeneracy": 1, "lies": "7% above the host's phonon bands", "motion": "It's shared by C#1 and O#2.", "shares_of_its_kinetic_energy": {"O#2": 0.45, "C#3": 0.2, "C#1": 0.1, "Si#5": 0.06, "C#4": 0.05}, "moves_for_a_longest_of_1": {"C#1": "-0.06 -0.53 0.07", "O#2": "-0.03 -0.20 0.98", "C#3": "0.61 0.26 -0.41", "C#4": "-0.12 0.16 -0.31", "Si#5": "-0.01 0.14 -0.24", "Si#6": "-0.01 0.14 0.02", "C#8": "0.03 0.04 -0.02", "C#9": "0.00 0.03 0.08"}, "changes_of_bonds_with_those_moves": {"C#1–C#4": -0.63, "C#1–C#3": 1.07, "C#1–Si#6": -0.36, "O#2–C#3": -0.99, "O#2–Si#5": 1.27, "O#2–Si#6": -0.74}, "direction_of_O#2's_move": "12° from the c axis", "isotopes_in_r²SCAN": [{"change": "¹³C in place of ¹²C at C#1", "wavenumber_cm⁻¹": 1016, "shift_cm⁻¹": -3.9}, {"change": "¹⁸O in place of ¹⁶O at O#2", "wavenumber_cm⁻¹": 993, "shift_cm⁻¹": -26.8}, {"change": "¹³C in place of ¹²C at C#3", "wavenumber_cm⁻¹": 1012, "shift_cm⁻¹": -7.5}], "by_method_cm⁻¹": {"r²SCAN": 1020, "HSE06": 1046, "PBEsol": 1012, "RPBE": 1003}, "methods'_range_as_%_of_their_mean": 4.2}, {"r²SCAN_wavenumber_cm⁻¹": 982, "degeneracy": 1, "lies": "3% above the host's phonon bands, but so near them that the longest longitudinal optical waves, which the cell lacks, may reach it", "shares_of_its_kinetic_energy": {"C#9": 0.21, "C#3": 0.17, "C#4": 0.15, "C#1": 0.12, "Si#6": 0.08}, "moves_for_a_longest_of_1": {"C#1": "-0.33 0.64 0.16", "O#2": "-0.05 -0.01 0.05", "C#3": "0.86 0.12 0.15", "C#4": "0.69 0.12 0.45", "Si#5": "-0.02 0.01 -0.06", "Si#6": "-0.01 -0.30 -0.26", "Si#7": "-0.15 0.02 0.05", "C#8": "0.19 0.03 -0.05", "C#9": "0.76 -0.47 -0.46"}, "changes_of_bonds_with_those_moves": {"C#1–C#4": 0.79, "C#1–Si#6": 0.95, "C#1–Si#7": -0.25, "O#2–C#3": 0.16, "O#2–Si#5": 0.11, "O#2–Si#6": 0.11}, "isotopes_in_r²SCAN": [{"change": "¹³C in place of ¹²C at C#1", "wavenumber_cm⁻¹": 978, "shift_cm⁻¹": -4.6}]}, {"r²SCAN_wavenumber_cm⁻¹": 702, "degeneracy": 1, "lies": "in the gap between the host's phonon bands, from 627 to 740 cm⁻¹", "motion": "It's mostly a motion of other atoms, with under a tenth of its kinetic energy on C#1 and O#2.", "shares_of_its_kinetic_energy": {"C#4": 0.3, "C#8": 0.2, "Si#7": 0.15, "C#1": 0.06, "C#3": 0.05}, "moves_for_a_longest_of_1": {"C#1": "0.46 0.00 0.04", "O#2": "0.00 -0.18 -0.07", "C#3": "0.10 -0.22 0.31", "C#4": "0.45 -0.45 -0.77", "Si#7": "-0.32 0.17 0.29", "C#8": "-0.09 0.07 -0.80", "C#9": "-0.03 0.06 -0.05"}, "changes_of_bonds_with_those_moves": {"C#1–C#4": -0.51, "C#1–C#3": -0.42, "C#1–Si#7": 0.66, "O#2–C#3": 0.32, "O#2–Si#6": -0.13}, "isotopes_in_r²SCAN": [{"change": "¹³C in place of ¹²C at C#1", "wavenumber_cm⁻¹": 700, "shift_cm⁻¹": -1.7}]}, {"r²SCAN_wavenumber_cm⁻¹": 650, "degeneracy": 1, "lies": "in the gap between the host's phonon bands, from 627 to 740 cm⁻¹", "shares_of_its_kinetic_energy": {"O#2": 0.26, "Si#6": 0.19, "Si#5": 0.07, "C#3": 0.06}, "moves_for_a_longest_of_1": {"C#1": "-0.08 -0.09 -0.18", "O#2": "0.02 0.97 0.24", "C#3": "-0.02 0.26 0.47", "C#4": "0.00 -0.01 -0.21", "Si#5": "0.00 -0.08 -0.37", "Si#6": "0.00 -0.60 0.23", "Si#7": "0.02 0.00 0.08", "C#8": "0.02 0.00 -0.10", "C#9": "-0.07 0.00 -0.05"}, "changes_of_bonds_with_those_moves": {"C#1–Si#7": 0.17, "O#2–C#3": -0.14, "O#2–Si#5": 0.28, "O#2–Si#6": 1.39}, "direction_of_O#2's_move": "76° from the c axis", "isotopes_in_r²SCAN": [{"change": "¹⁸O in place of ¹⁶O at O#2", "no_value": "It then mixes with other modes, or no longer counts as local."}, {"change": "³⁰Si in place of ²⁸Si at Si#6", "wavenumber_cm⁻¹": 646, "shift_cm⁻¹": -4.0}]}], "light_atoms_in_r²SCAN": [{"atom": "C#1", "neighbours_Å": {"C#4": 1.525, "C#3": 1.526, "Si#6": 1.72, "Si#7": 1.982}, "principal_axes": [{"axis": "-0.04 0.13 0.99", "force_constant_eV/Å²": 53.2, "own_wavenumber_cm⁻¹": 1098, "quartiles_cm⁻¹": [890, 1250, 1250]}, {"axis": "0.05 0.99 -0.13", "force_constant_eV/Å²": 31.1, "own_wavenumber_cm⁻¹": 840, "quartiles_cm⁻¹": [530, 920, 1020]}, {"axis": "1.00 -0.04 0.05", "force_constant_eV/Å²": 13.5, "own_wavenumber_cm⁻¹": 553, "quartiles_cm⁻¹": [410, 510, 580]}]}, {"atom": "O#2", "neighbours_Å": {"C#3": 1.476, "Si#5": 1.655, "Si#6": 1.738}, "principal_axes": [{"axis": "-0.03 -0.21 0.98", "force_constant_eV/Å²": 51.8, "own_wavenumber_cm⁻¹": 938, "quartiles_cm⁻¹": [890, 1020, 1020]}, {"axis": "0.03 0.98 0.21", "force_constant_eV/Å²": 26.8, "own_wavenumber_cm⁻¹": 675, "quartiles_cm⁻¹": [520, 650, 780]}, {"axis": "1.00 -0.03 0.02", "force_constant_eV/Å²": 5.69, "own_wavenumber_cm⁻¹": 311, "quartiles_cm⁻¹": [230, 260, 350]}]}], "bonds_by_method_Å": {"mean from C#1 to C#4 and C#3": {"r²SCAN": 1.525, "HSE06": 1.523, "PBEsol": 1.516, "RPBE": 1.524}, "O#2–C#3": {"r²SCAN": 1.476, "HSE06": 1.458, "PBEsol": 1.464, "RPBE": 1.478}}, "host_crystal": {"primitive_cell_Å": ["3.0779 0.0000 0.0000", "-1.5390 2.6655 0.0000", "0.0000 0.0000 10.0772"], "supercell_matrices": {"96 sites": [[4, 2, 0], [-2, 2, 0], [1, 2, 1]]}}, "run_times": ["r²SCAN relaxation, force constants and local modes, in VASP, in the small cell (98 atoms): 8,410 s on 16 vCPUs (AMD EPYC).", "HSE06 relaxation and displacements, in VASP, in the small cell (98 atoms): 1,737 s on 32 vCPUs (AMD EPYC).", "PBEsol relaxation and displacements, in VASP, in the small cell (98 atoms): 810 s on 16 vCPUs (AMD EPYC).", "RPBE relaxation and displacements, in VASP, in the small cell (98 atoms): 288 s on 16 vCPUs (AMD EPYC).", "r²SCAN single point at another spin, in VASP, in the small cell (98 atoms): 152 s on 16 vCPUs (AMD EPYC)."]}